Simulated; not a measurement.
{"series": "Selective deposition: Mo(NMe₂)₄ [tetrakis(dimethylamido)molybdenum] on a layer of each inhibitor on bare TiN(100)", "what_changes": "the inhibitor", "about": "These values are gathered from the members' own records, and the series may have further members that aren't given here. A pair of members is compared in the methods that have both. The methods disagree on it if two put it in opposite orders, each by more than any stated margin, and it's otherwise too close to tell if one is within that margin. Signs are counted likewise. A percentage is null where the mean size is within the margin. Agreement between methods doesn't show that they're right.", "quantities": [{"quantity": "the whole precursor's adsorption energy on the full layer, in eV", "methods_and_checks": ["Plane-wave PAW DFT on slabs in the DFT code. Learned potentials proposed the structures, r²SCAN+rVV10 converged them, and any other method is a single point on those. Energies have no zero-point terms. Each member has the fastest of its searched reactions, by transition-state theory at 250 °C and 10 Pa, so the sort can change along the series. A product can fall back until its by-product leaves, or until a further step uses it up, which is assumed to take a second. An H atom that splits off an arriving molecule on a metal is assumed not to return. The layer is one packing in a small periodic cell, on an ideal slab, and a missing molecule repeats in every cell. A real layer has a range of gaps, and boundaries and dirt, and can spread aside to make room. A co-reactant can also change it, as by hydrolysing a silane's remaining ligands. So these numbers don't say whether a real film grows. No barrier in a layer has been checked against a measurement. Forty cases on layers were searched again, from another seed and with twice the effort. In r²SCAN+rVV10, 76 bound states moved by 0.06 eV on average (5% of the binding), and three were lower by 0.2 to 0.9 eV. 126 reactions' tops moved by 0.15 eV (13% of their mean distance from the gas's level): 12 were lower by 0.2 to 1.3 eV, and 14 higher by 0.2 to 1.0. So the fastest rate at 250 °C moved over a hundredfold on 17 of 75 faces. Both searches share their potentials and their rules for sites, and can miss the same path. These are calculated steps on ideal slabs, and no forecast of whether or where a film grows, even where the methods agree. A rule that we built on such steps called 22 of 50 published cases of selective deposition rightly (44%), where always saying “no selectivity” gets 25."], "members": [{"member": "AcOH [acetic acid]", "r²SCAN+rVV10": -0.53, "rev-vdW-DF2": -0.43, "optB88-vdW": -0.73}, {"member": "Hacac [acetylacetone (enol)]", "r²SCAN+rVV10": -0.56, "rev-vdW-DF2": -0.49, "optB88-vdW": -0.75}, {"member": "SiMe₂(NMe₂)₂ [bis(dimethylamino)dimethylsilane]", "r²SCAN+rVV10": -0.77, "rev-vdW-DF2": -0.61, "optB88-vdW": -0.92}, {"member": "aniline", "r²SCAN+rVV10": -0.66, "rev-vdW-DF2": -0.62, "optB88-vdW": -0.87}]}, {"quantity": "the energy of the fastest reaction's top on the full layer, from the reactants, in eV", "methods_and_checks": ["Plane-wave PAW DFT on slabs in the DFT code. Learned potentials proposed the structures, r²SCAN+rVV10 converged them, and any other method is a single point on those. Energies have no zero-point terms. Each member has the fastest of its searched reactions, by transition-state theory at 250 °C and 10 Pa, so the sort can change along the series. A product can fall back until its by-product leaves, or until a further step uses it up, which is assumed to take a second. An H atom that splits off an arriving molecule on a metal is assumed not to return. The layer is one packing in a small periodic cell, on an ideal slab, and a missing molecule repeats in every cell. A real layer has a range of gaps, and boundaries and dirt, and can spread aside to make room. A co-reactant can also change it, as by hydrolysing a silane's remaining ligands. So these numbers don't say whether a real film grows. No barrier in a layer has been checked against a measurement. Forty cases on layers were searched again, from another seed and with twice the effort. In r²SCAN+rVV10, 76 bound states moved by 0.06 eV on average (5% of the binding), and three were lower by 0.2 to 0.9 eV. 126 reactions' tops moved by 0.15 eV (13% of their mean distance from the gas's level): 12 were lower by 0.2 to 1.3 eV, and 14 higher by 0.2 to 1.0. So the fastest rate at 250 °C moved over a hundredfold on 17 of 75 faces. Both searches share their potentials and their rules for sites, and can miss the same path. These are calculated steps on ideal slabs, and no forecast of whether or where a film grows, even where the methods agree. A rule that we built on such steps called 22 of 50 published cases of selective deposition rightly (44%), where always saying “no selectivity” gets 25."], "members": [{"member": "AcOH [acetic acid]", "note": "Mo(NMe₂)₄ → C₈H₂₃MoN₄* + H*, by C–H scission, on the face's metal atoms. Its top is a constrained structure, and no saddle.", "r²SCAN+rVV10": 2.83, "rev-vdW-DF2": 3.01, "optB88-vdW": 2.64}, {"member": "Hacac [acetylacetone (enol)]", "note": "Mo(NMe₂)₄ → C₈H₂₃MoN₄* + H*, by C–H scission, on the face's metal atoms. Its top is a constrained structure, and no saddle.", "r²SCAN+rVV10": 3.04, "rev-vdW-DF2": 3.15, "optB88-vdW": 2.87}, {"member": "SiMe₂(NMe₂)₂ [bis(dimethylamino)dimethylsilane]", "note": "Mo(NMe₂)₄ → C₈H₂₃MoN₄* + H*, by C–H scission, on the face's metal atoms. Somewhere on its path other bonds changed too, or an inhibitor was pushed up.", "r²SCAN+rVV10": 1.01, "rev-vdW-DF2": 1.18, "optB88-vdW": 0.86}, {"member": "aniline", "note": "Mo(NMe₂)₄ → C₈H₂₃MoN₄* + H*, by C–H scission, on the face's metal atoms. Its top is a constrained structure, and no saddle. Somewhere on its path inhibitors have moved across the face, with no barrier calculated for that.", "r²SCAN+rVV10": 3.65, "rev-vdW-DF2": 3.88, "optB88-vdW": 3.48}]}, {"quantity": "the whole precursor's adsorption energy on the layer with one molecule missing, in eV", "methods_and_checks": ["Plane-wave PAW DFT on slabs in the DFT code. Learned potentials proposed the structures, r²SCAN+rVV10 converged them, and any other method is a single point on those. Energies have no zero-point terms. Each member has the fastest of its searched reactions, by transition-state theory at 250 °C and 10 Pa, so the sort can change along the series. A product can fall back until its by-product leaves, or until a further step uses it up, which is assumed to take a second. An H atom that splits off an arriving molecule on a metal is assumed not to return. The layer is one packing in a small periodic cell, on an ideal slab, and a missing molecule repeats in every cell. A real layer has a range of gaps, and boundaries and dirt, and can spread aside to make room. A co-reactant can also change it, as by hydrolysing a silane's remaining ligands. So these numbers don't say whether a real film grows. No barrier in a layer has been checked against a measurement. Forty cases on layers were searched again, from another seed and with twice the effort. In r²SCAN+rVV10, 76 bound states moved by 0.06 eV on average (5% of the binding), and three were lower by 0.2 to 0.9 eV. 126 reactions' tops moved by 0.15 eV (13% of their mean distance from the gas's level): 12 were lower by 0.2 to 1.3 eV, and 14 higher by 0.2 to 1.0. So the fastest rate at 250 °C moved over a hundredfold on 17 of 75 faces. Both searches share their potentials and their rules for sites, and can miss the same path. These are calculated steps on ideal slabs, and no forecast of whether or where a film grows, even where the methods agree. A rule that we built on such steps called 22 of 50 published cases of selective deposition rightly (44%), where always saying “no selectivity” gets 25."], "members": [{"member": "AcOH [acetic acid]", "r²SCAN+rVV10": -1.06, "rev-vdW-DF2": -0.91, "optB88-vdW": -1.32}, {"member": "Hacac [acetylacetone (enol)]", "r²SCAN+rVV10": -0.69, "rev-vdW-DF2": -0.45, "optB88-vdW": -0.83}, {"member": "SiMe₂(NMe₂)₂ [bis(dimethylamino)dimethylsilane]", "r²SCAN+rVV10": -3.21, "rev-vdW-DF2": -2.56, "optB88-vdW": -2.91}, {"member": "aniline", "r²SCAN+rVV10": -0.77, "rev-vdW-DF2": -0.68, "optB88-vdW": -1.07}]}, {"quantity": "the energy of the fastest reaction's top on the layer with one molecule missing, from the reactants, in eV", "methods_and_checks": ["Plane-wave PAW DFT on slabs in the DFT code. Learned potentials proposed the structures, r²SCAN+rVV10 converged them, and any other method is a single point on those. Energies have no zero-point terms. Each member has the fastest of its searched reactions, by transition-state theory at 250 °C and 10 Pa, so the sort can change along the series. A product can fall back until its by-product leaves, or until a further step uses it up, which is assumed to take a second. An H atom that splits off an arriving molecule on a metal is assumed not to return. The layer is one packing in a small periodic cell, on an ideal slab, and a missing molecule repeats in every cell. A real layer has a range of gaps, and boundaries and dirt, and can spread aside to make room. A co-reactant can also change it, as by hydrolysing a silane's remaining ligands. So these numbers don't say whether a real film grows. No barrier in a layer has been checked against a measurement. Forty cases on layers were searched again, from another seed and with twice the effort. In r²SCAN+rVV10, 76 bound states moved by 0.06 eV on average (5% of the binding), and three were lower by 0.2 to 0.9 eV. 126 reactions' tops moved by 0.15 eV (13% of their mean distance from the gas's level): 12 were lower by 0.2 to 1.3 eV, and 14 higher by 0.2 to 1.0. So the fastest rate at 250 °C moved over a hundredfold on 17 of 75 faces. Both searches share their potentials and their rules for sites, and can miss the same path. These are calculated steps on ideal slabs, and no forecast of whether or where a film grows, even where the methods agree. A rule that we built on such steps called 22 of 50 published cases of selective deposition rightly (44%), where always saying “no selectivity” gets 25."], "members": [{"member": "AcOH [acetic acid]", "note": "The clean face's reaction Mo(NMe₂)₄ → Mo(NMe₂)₃* + NMe₂* wasn't searched here. The products of scission of one of its C–H bonds on the face's metal atoms didn't keep their bonds as DFT relaxed them. The products of an attack at the O that anchors the inhibitor, with a ligand going to the face's Ti didn't keep their bonds as DFT relaxed them."}, {"member": "Hacac [acetylacetone (enol)]", "note": "[C₅H₇O₂]* + Mo(NMe₂)₄ → NMe₂* + [C₅H₇O₂]Mo(NMe₂)₃*, where the inhibitor's group is in square brackets. Somewhere on its path other bonds changed too, or an inhibitor was pushed up.", "r²SCAN+rVV10": 1.57, "rev-vdW-DF2": 2.14, "optB88-vdW": 1.69}, {"member": "SiMe₂(NMe₂)₂ [bis(dimethylamino)dimethylsilane]", "note": "Mo(NMe₂)₄ → C₈H₂₃MoN₄* + H*, by C–H scission, on the face's metal atoms.", "r²SCAN+rVV10": -0.82, "rev-vdW-DF2": -0.36, "optB88-vdW": -0.64}, {"member": "aniline", "note": "[C₆H₅N]H* + Mo(NMe₂)₄ → [C₆H₅N]Mo(NMe₂)₃* + HNMe₂, where the inhibitor's group is in square brackets.", "r²SCAN+rVV10": 1.22, "rev-vdW-DF2": 1.61, "optB88-vdW": 1.22}]}]}